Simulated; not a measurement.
{"formula": "La2GeMoO8", "space_group": "I-4", "property": "phonon spectrum", "method": {"name": "harmonic phonons by finite displacements in r²SCAN", "program": "Our DFT code for the forces and phonopy 4.13 for the interpolation, with our own scripts for the force constants and sums", "known_error": "In our tests of r²SCAN, 11 of 136 crystals with a measured structure had an imaginary mode, and in 7 crystals whose lowest mode was at 20i to 73i cm⁻¹, VASP's lay within 9 cm⁻¹ of it."}, "notes": ["The force constants are from frozen waves at 4 distinct wavevectors, on a superlattice that is at least 10 Å across.", "The LO–TO splitting is from Born charges and ε∞ found by perturbation theory in our DFT code with r²SCAN.", "The zone's boundary is listed only where a wave doubles the cell.", "The dispersion's lines are in the reciprocal axes of the conventional cell, and run from Γ up to the wave that doubles the primitive cell. A point with * is interpolated, which is least sure for the lowest branches, and can make a real mode imaginary. At ζ = 0 the longitudinal modes have their shift for that direction.", "A negative frequency is an imaginary one.", "Wavevectors q are in the reciprocal axes of the conventional cell.", "The remaining notes are on the crystal's structure and ground state.", "The gap in r²SCAN is typically 20 to 30% too narrow, by our tests."], "caution": "Some of these results are doubtful; see the notes after them.", "values": {"has_imaginary_modes": true, "most_imaginary_frequency_cm-1": -37, "most_imaginary_at": "q = (1/2, 0, 1/2)", "highest_frequency_cm-1": 901, "optical_frequencies_at_gamma_cm-1": [76, 110, 110, 131, 131, 158, 158, 165, 178, 207, 207, 218, 258, 265, 279, 279, 320, 336, 336, 339, 403, 403, 406, 425, 465, 639, 648, 648, 722, 780, 780, 805, 901], "frequencies_at_zone_boundary_cm-1": {"q = (1/2, 0, 1/2)": [-37, 93, 95, 105, 107, 131, 144, 152, 158, 166, 174, 191, 200, 211, 214, 238, 256, 284, 295, 311, 342, 359, 365, 389, 410, 412, 422, 447, 640, 653, 664, 720, 792, 804, 873, 900], "q = (0, 0, 1)": [58, 58, 69, 86, 86, 123, 123, 141, 148, 162, 162, 180, 204, 204, 226, 230, 259, 259, 324, 327, 352, 352, 381, 386, 401, 401, 439, 471, 649, 649, 699, 719, 781, 781, 866, 898], "q = (1/2, 1/2, 0)": [63, 83, 93, 99, 110, 120, 133, 137, 164, 169, 180, 189, 198, 201, 225, 238, 252, 274, 297, 311, 330, 359, 379, 390, 414, 414, 426, 426, 644, 651, 679, 712, 806, 810, 840, 898]}, "dispersion_cm-1": {"(ζ, 0, 0)": {"ζ = 0": [0, 0, 0, 76, 110, 113, 131, 143, 158, 165, 178, 178, 207, 218, 239, 258, 265, 279, 281, 320, 336, 339, 387, 403, 405, 406, 425, 465, 639, 648, 676, 722, 780, 805, 884, 901], "ζ = 1/2*": [-16, 81, 89, 111, 116, 136, 142, 151, 154, 166, 170, 194, 201, 210, 221, 239, 244, 270, 304, 322, 343, 356, 368, 385, 410, 412, 421, 447, 640, 652, 665, 720, 788, 808, 873, 900], "ζ = 7/12*": [-24, 84, 93, 107, 115, 127, 139, 148, 156, 165, 175, 187, 202, 209, 222, 238, 249, 266, 302, 323, 347, 358, 371, 385, 408, 411, 422, 448, 642, 653, 664, 720, 787, 813, 868, 899], "ζ = 1": [58, 58, 69, 86, 86, 123, 123, 141, 148, 162, 162, 180, 204, 204, 226, 230, 259, 259, 324, 327, 352, 352, 381, 386, 401, 401, 439, 471, 649, 649, 699, 719, 781, 781, 866, 898]}, "(ζ, ζ, 0)": {"ζ = 0": [0, 0, 0, 76, 110, 113, 131, 143, 158, 165, 178, 178, 207, 218, 239, 258, 265, 279, 281, 320, 336, 339, 387, 403, 405, 406, 425, 465, 639, 648, 676, 722, 780, 805, 884, 901], "ζ = 1/4*": [35, 60, 84, 103, 110, 124, 133, 153, 154, 164, 182, 194, 210, 215, 223, 229, 251, 284, 294, 312, 325, 359, 376, 393, 406, 414, 420, 448, 641, 654, 670, 720, 790, 804, 871, 900], "ζ = 1/2": [63, 83, 93, 99, 110, 120, 133, 137, 164, 169, 180, 189, 198, 201, 225, 238, 252, 274, 297, 311, 330, 359, 379, 390, 414, 414, 426, 426, 644, 651, 679, 712, 806, 810, 840, 898]}, "(0, 0, ζ)": {"ζ = 0": [0, 0, 0, 77, 110, 110, 131, 131, 158, 158, 178, 204, 207, 207, 218, 258, 279, 279, 300, 320, 336, 336, 341, 403, 403, 416, 465, 470, 648, 648, 681, 722, 780, 780, 865, 901], "ζ = 1/2*": [36, 36, 67, 86, 101, 101, 126, 126, 158, 158, 174, 189, 208, 208, 221, 247, 268, 268, 308, 337, 344, 345, 345, 402, 402, 410, 449, 472, 648, 648, 690, 721, 781, 781, 866, 900], "ζ = 1": [58, 58, 69, 86, 86, 123, 123, 141, 148, 162, 162, 180, 204, 204, 226, 230, 259, 259, 324, 327, 352, 352, 381, 386, 401, 401, 439, 471, 649, 649, 699, 719, 781, 781, 866, 898]}}, "density_of_states": {"bin_width_cm-1": 50, "percent_of_modes": [2, 7, 12, 13, 10, 7, 6, 8, 10, 1, 0, 0, 3, 5, 3, 3, 3, 4, 1], "percent_imaginary": 0.7}, "mean_frequency_cm-1": null, "zero_point_energy_meV_per_atom": null, "vibrational_entropy_J_per_K_mol_atoms": null, "isochoric_heat_capacity_J_per_K_mol_atoms": null}, "structure": {"cell": {"a": 5.292, "c": 11.701}, "sites": [["La", "2a", 0, 0, 0], ["La", "2c", 0, 0.5, 0.25], ["Ge", "2b", 0, 0, 0.5], ["Mo", "2d", 0, 0.5, 0.75], ["O", "8g", 0.14, 0.2511, 0.8292], ["O", "8g", 0.1505, 0.7625, 0.4162]], "relaxed_in": "r²SCAN", "starting_structure": "a guess, made by putting other elements into another crystal's structure, and relaxing or resizing it with learned potentials"}, "ground_state": {"method": "r²SCAN", "program": "our DFT code", "energy_above_hull_meV_per_atom": 0, "magnetic_order": "none"}, "notes_on_the_results": {"notes": ["There are imaginary modes at 1 of the 4 wavevectors that were calculated. The lowest calculated mode is 37i cm⁻¹ at q = (1/2, 0, 1/2). It has 40% of its kinetic energy on Mo, 37% on O and 17% on La. O moves furthest. So the crystal would distort at 0 K, unless zero-point motion prevents it. Heat can make such a structure stable, which harmonic phonons can't show.", "The optical frequencies at Γ are without the shift of the longitudinal modes, which takes none above the highest.", "The sums over the modes don't count as values, since they need every mode to be real. With every imaginary mode, which is 0.7% of all, taken as a real one of the same size, the sums over the zone give a mean frequency of 353 cm⁻¹, a zero-point energy of 65.6 meV per atom, and at 298 K an entropy of 21.9 and a heat capacity of 19.1 J/(K·mol of atoms). The lowest gap in the spectrum runs from 472 to 637 cm⁻¹."]}, "run_times": {"this_property": ["Our DFT code, r²SCAN single point, 21 runs (12 atoms, 128 k-points): 17 to 30 s each on 4 vCPUs (AMD EPYC), summing to 9.4 min.", "Our DFT code, r²SCAN single point, 64 runs (24 atoms, 64 k-points): 15 to 29 s each on 16 vCPUs, summing to 22 min.", "Our DFT code, r²SCAN DFPT permittivity and Born charges with their ground state (12 atoms, 5×5×5 k-mesh, further k-points of its own for the field's response): 10 s on 16 vCPUs (AMD EPYC).", "phonopy, phonon spectrum and thermal properties from given force constants (12 atoms): 6 s on 4 vCPUs (AMD EPYC).", "phonopy, phonon density of states from given force constants (12 atoms): 3 s on 4 vCPUs (AMD EPYC).", "phonopy, phonon dispersion from given force constants (12 atoms): 1 s on 4 vCPUs (AMD EPYC).", "Together these used 6.5 vCPU-hours."]}}